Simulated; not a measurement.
{"series": "Diffusion of B along grain boundaries of Mo (bcc)", "what_changes": "the boundary", "about": "These values are gathered from the members' own records, and the series may have further members that aren't given here. A pair of members is compared in the methods that have both. The methods disagree on it if two put it in opposite orders, each by more than any stated margin, and it's otherwise too close to tell if one is within that margin. Signs are counted likewise. A percentage is null where the mean size is within the margin. Agreement between methods doesn't show that they're right.", "quantities": [{"quantity": "activation energy in the easiest direction, in eV", "methods_and_checks": ["r²SCAN forms and saddles in the DFT code, from a learned potential's search, with the other methods as single points on those structures, scaled to their own lattices. They're at 0 K, with one defect in a small periodic cell. Each activation energy counts from the lowest state in its own cell, so a boundary that binds the mover can have a higher one than the crystal and still carry more. H, B, C, N and O were made to travel only as interstitials. This sort missed its lab check, of activation energies in metals. Differences between guests in one metal were off by 0.41 eV, or 148% of their measured size. Differences between metals' self-diffusion were off by 0.50 eV, or 54% of their measured size. Most guests' measurements are of the triple product, which includes segregation, and were compared with the route's top over the guest in the perfect crystal. The median of three of our higher-energy boundaries stood for a polycrystal. Each was taken in its easiest direction, though a real polycrystal needs the harder ones too."], "members": [{"member": "Σ3 (112)[1-10] symmetric tilt boundary", "r²SCAN": 1.8, "PBEsol": 1.8, "RPBE": 1.79}, {"member": "Σ3 (110) twist boundary", "note": "For B as an interstitial, at the boundary: at its highest point along [1-12] the two sides have sheared by 0.5 Å, which one defect couldn't do to a wide boundary, so that barrier may depend on the cell's width.", "r²SCAN": 1.68, "PBEsol": 1.63, "RPBE": 1.58}, {"member": "Σ5 (310)[001] symmetric tilt boundary", "r²SCAN": 2.2, "PBEsol": 2.15, "RPBE": 2.03}, {"member": "Σ13 (431)[-111] symmetric tilt boundary", "r²SCAN": 0.85, "PBEsol": 0.85, "RPBE": 0.8}, {"member": "Σ11 (332)[1-10] symmetric tilt boundary", "r²SCAN": 0.93, "PBEsol": 0.88, "RPBE": 0.83}, {"member": "Σ13 (510)[001] symmetric tilt boundary", "r²SCAN": 2.8, "PBEsol": 2.81, "RPBE": 2.6}, {"member": "Σ7 (321)[-111] symmetric tilt boundary", "r²SCAN": 0.78, "PBEsol": 0.78, "RPBE": 0.74}, {"member": "Σ3 (111)[1-10] symmetric tilt boundary", "r²SCAN": 1.87, "PBEsol": 1.98, "RPBE": 1.75}, {"member": "Σ11 (113)[1-10] symmetric tilt boundary", "r²SCAN": 2.06, "PBEsol": 2.06, "RPBE": 1.97}, {"member": "Σ17 (530)[001] symmetric tilt boundary", "r²SCAN": 2.58, "PBEsol": 2.5, "RPBE": 2.37}, {"member": "Σ9 (114)[1-10] symmetric tilt boundary", "r²SCAN": 1.91, "PBEsol": 1.93, "RPBE": 1.82}, {"member": "Σ19 (116)[1-10] symmetric tilt boundary", "r²SCAN": 1.37, "PBEsol": 1.39, "RPBE": 1.29}, {"member": "Σ5 (210)[001] symmetric tilt boundary", "note": "For B as an interstitial, at the boundary: in this narrow cell it can travel through its periodic image, by a closed row of displaced atoms or by leaving a part of itself behind, which is no lone defect's route. Such forms, and the hops whose proposed paths do so, were set aside. ", "r²SCAN": 1.67, "PBEsol": 1.74, "RPBE": 1.65}, {"member": "Σ9 (221)[1-10] symmetric tilt boundary", "r²SCAN": 1.53, "PBEsol": 1.5, "RPBE": 1.38}, {"member": "Σ5 (001) twist boundary", "r²SCAN": 1.88, "PBEsol": 1.81, "RPBE": 1.77}], "agreement": {"margin": 0.05, "all methods": {"on_each_member's_sign": {"agree": 15, "disagree": 0}, "on_each_pair's_order": {"agree": 97, "disagree": 0, "too_close_to_tell": 8}}, "PBEsol against r²SCAN": {"on_each_member's_sign": {"agree": 15, "disagree": 0}, "on_each_pair's_order": {"agree": 99, "disagree": 0, "too_close_to_tell": 6}, "mean_difference": -0.00667, "mean_absolute_difference_as_percent_of_the_mean_size": 2.2, "mean_absolute_difference_in_changes_between_members_as_percent_of_their_mean_size": 8.6}, "RPBE against r²SCAN": {"on_each_member's_sign": {"agree": 15, "disagree": 0}, "on_each_pair's_order": {"agree": 97, "disagree": 0, "too_close_to_tell": 8}, "mean_difference": -0.103, "mean_absolute_difference_as_percent_of_the_mean_size": 5.9, "mean_absolute_difference_in_changes_between_members_as_percent_of_their_mean_size": 10.5}}}, {"quantity": "segregation energy of the lowest state, in eV (negative where it's bound)", "methods_and_checks": ["r²SCAN forms and saddles in the DFT code, from a learned potential's search, with the other methods as single points on those structures, scaled to their own lattices. They're at 0 K, with one defect in a small periodic cell. Each activation energy counts from the lowest state in its own cell, so a boundary that binds the mover can have a higher one than the crystal and still carry more. H, B, C, N and O were made to travel only as interstitials. This sort missed its lab check, of activation energies in metals. Differences between guests in one metal were off by 0.41 eV, or 148% of their measured size. Differences between metals' self-diffusion were off by 0.50 eV, or 54% of their measured size. Most guests' measurements are of the triple product, which includes segregation, and were compared with the route's top over the guest in the perfect crystal. The median of three of our higher-energy boundaries stood for a polycrystal. Each was taken in its easiest direction, though a real polycrystal needs the harder ones too."], "members": [{"member": "Σ3 (112)[1-10] symmetric tilt boundary", "r²SCAN": -1.32, "PBEsol": -1.29, "RPBE": -1.21}, {"member": "Σ3 (110) twist boundary", "note": "For B as an interstitial, at the boundary: at its highest point along [1-12] the two sides have sheared by 0.5 Å, which one defect couldn't do to a wide boundary, so that barrier may depend on the cell's width.", "r²SCAN": -1.27, "PBEsol": -1.23, "RPBE": -1.17}, {"member": "Σ5 (310)[001] symmetric tilt boundary", "r²SCAN": -3.37, "PBEsol": -3.41, "RPBE": -3.12}, {"member": "Σ13 (431)[-111] symmetric tilt boundary", "r²SCAN": -2.6, "PBEsol": -2.59, "RPBE": -2.35}, {"member": "Σ11 (332)[1-10] symmetric tilt boundary", "r²SCAN": -2.37, "PBEsol": -2.34, "RPBE": -2.11}, {"member": "Σ13 (510)[001] symmetric tilt boundary", "r²SCAN": -3.96, "PBEsol": -3.95, "RPBE": -3.64}, {"member": "Σ7 (321)[-111] symmetric tilt boundary", "r²SCAN": -2.86, "PBEsol": -2.86, "RPBE": -2.6}, {"member": "Σ3 (111)[1-10] symmetric tilt boundary", "r²SCAN": -2.84, "PBEsol": -2.79, "RPBE": -2.52}, {"member": "Σ11 (113)[1-10] symmetric tilt boundary", "r²SCAN": -3.75, "PBEsol": -3.74, "RPBE": -3.46}, {"member": "Σ17 (530)[001] symmetric tilt boundary", "r²SCAN": -3.23, "PBEsol": -3.19, "RPBE": -2.95}, {"member": "Σ9 (114)[1-10] symmetric tilt boundary", "r²SCAN": -3.45, "PBEsol": -3.47, "RPBE": -3.19}, {"member": "Σ19 (116)[1-10] symmetric tilt boundary", "r²SCAN": -3.41, "PBEsol": -3.4, "RPBE": -3.1}, {"member": "Σ5 (210)[001] symmetric tilt boundary", "note": "For B as an interstitial, at the boundary: in this narrow cell it can travel through its periodic image, by a closed row of displaced atoms or by leaving a part of itself behind, which is no lone defect's route. Such forms, and the hops whose proposed paths do so, were set aside. ", "r²SCAN": -3.21, "PBEsol": -3.24, "RPBE": -3.0}, {"member": "Σ9 (221)[1-10] symmetric tilt boundary", "r²SCAN": -2.94, "PBEsol": -2.9, "RPBE": -2.6}, {"member": "Σ5 (001) twist boundary", "r²SCAN": -3.45, "PBEsol": -3.37, "RPBE": -3.17}], "agreement": {"margin": 0.05, "all methods": {"on_each_member's_sign": {"agree": 15, "disagree": 0}, "on_each_pair's_order": {"agree": 96, "disagree": 0, "too_close_to_tell": 9}}, "PBEsol against r²SCAN": {"on_each_member's_sign": {"agree": 15, "disagree": 0}, "on_each_pair's_order": {"agree": 96, "disagree": 0, "too_close_to_tell": 9}, "mean_difference": 0.0173, "mean_absolute_difference_as_percent_of_the_mean_size": 1.0, "mean_absolute_difference_in_changes_between_members_as_percent_of_their_mean_size": 4.3}, "RPBE against r²SCAN": {"on_each_member's_sign": {"agree": 15, "disagree": 0}, "on_each_pair's_order": {"agree": 96, "disagree": 0, "too_close_to_tell": 9}, "mean_difference": 0.256, "mean_absolute_difference_as_percent_of_the_mean_size": 8.7, "mean_absolute_difference_in_changes_between_members_as_percent_of_their_mean_size": 8.6}}}, {"quantity": "activation energy in the easiest direction less the perfect crystal's, in eV", "methods_and_checks": ["r²SCAN forms and saddles in the DFT code, from a learned potential's search, with the other methods as single points on those structures, scaled to their own lattices. They're at 0 K, with one defect in a small periodic cell. Each activation energy counts from the lowest state in its own cell, so a boundary that binds the mover can have a higher one than the crystal and still carry more. H, B, C, N and O were made to travel only as interstitials. This sort missed its lab check, of activation energies in metals. Differences between guests in one metal were off by 0.41 eV, or 148% of their measured size. Differences between metals' self-diffusion were off by 0.50 eV, or 54% of their measured size. Most guests' measurements are of the triple product, which includes segregation, and were compared with the route's top over the guest in the perfect crystal. The median of three of our higher-energy boundaries stood for a polycrystal. Each was taken in its easiest direction, though a real polycrystal needs the harder ones too."], "members": [{"member": "Σ3 (112)[1-10] symmetric tilt boundary", "r²SCAN": 0.52, "PBEsol": 0.57, "RPBE": 0.59}, {"member": "Σ3 (110) twist boundary", "note": "For B as an interstitial, at the boundary: at its highest point along [1-12] the two sides have sheared by 0.5 Å, which one defect couldn't do to a wide boundary, so that barrier may depend on the cell's width.", "r²SCAN": 0.4, "PBEsol": 0.4, "RPBE": 0.38}, {"member": "Σ5 (310)[001] symmetric tilt boundary", "r²SCAN": 0.92, "PBEsol": 0.91, "RPBE": 0.83}, {"member": "Σ13 (431)[-111] symmetric tilt boundary", "r²SCAN": -0.44, "PBEsol": -0.39, "RPBE": -0.4}, {"member": "Σ11 (332)[1-10] symmetric tilt boundary", "r²SCAN": -0.36, "PBEsol": -0.35, "RPBE": -0.37}, {"member": "Σ13 (510)[001] symmetric tilt boundary", "r²SCAN": 1.52, "PBEsol": 1.58, "RPBE": 1.4}, {"member": "Σ7 (321)[-111] symmetric tilt boundary", "r²SCAN": -0.51, "PBEsol": -0.46, "RPBE": -0.46}, {"member": "Σ3 (111)[1-10] symmetric tilt boundary", "r²SCAN": 0.58, "PBEsol": 0.75, "RPBE": 0.54}, {"member": "Σ11 (113)[1-10] symmetric tilt boundary", "r²SCAN": 0.78, "PBEsol": 0.82, "RPBE": 0.77}, {"member": "Σ17 (530)[001] symmetric tilt boundary", "r²SCAN": 1.29, "PBEsol": 1.26, "RPBE": 1.17}, {"member": "Σ9 (114)[1-10] symmetric tilt boundary", "r²SCAN": 0.63, "PBEsol": 0.69, "RPBE": 0.62}, {"member": "Σ19 (116)[1-10] symmetric tilt boundary", "r²SCAN": 0.09, "PBEsol": 0.15, "RPBE": 0.09}, {"member": "Σ5 (210)[001] symmetric tilt boundary", "note": "For B as an interstitial, at the boundary: in this narrow cell it can travel through its periodic image, by a closed row of displaced atoms or by leaving a part of itself behind, which is no lone defect's route. Such forms, and the hops whose proposed paths do so, were set aside. ", "r²SCAN": 0.39, "PBEsol": 0.5, "RPBE": 0.45}, {"member": "Σ9 (221)[1-10] symmetric tilt boundary", "r²SCAN": 0.24, "PBEsol": 0.27, "RPBE": 0.18}, {"member": "Σ5 (001) twist boundary", "r²SCAN": 0.59, "PBEsol": 0.57, "RPBE": 0.57}], "agreement": {"margin": 0.05, "all methods": {"on_each_member's_sign": {"agree": 15, "disagree": 0}, "on_each_pair's_order": {"agree": 97, "disagree": 1, "too_close_to_tell": 7}}, "PBEsol against r²SCAN": {"on_each_member's_sign": {"agree": 15, "disagree": 0}, "on_each_pair's_order": {"agree": 99, "disagree": 0, "too_close_to_tell": 6}, "mean_difference": 0.042, "mean_absolute_difference_as_percent_of_the_mean_size": 8.1, "mean_absolute_difference_in_changes_between_members_as_percent_of_their_mean_size": 8.4}, "RPBE against r²SCAN": {"on_each_member's_sign": {"agree": 15, "disagree": 0}, "on_each_pair's_order": {"agree": 97, "disagree": 0, "too_close_to_tell": 8}, "mean_difference": -0.0187, "mean_absolute_difference_as_percent_of_the_mean_size": 7.8, "mean_absolute_difference_in_changes_between_members_as_percent_of_their_mean_size": 10.3}}}, {"quantity": "activation energy of that mover's dilute flux in the easiest direction less the perfect crystal's, in eV (with the segregation energy counted)", "methods_and_checks": ["r²SCAN forms and saddles in the DFT code, from a learned potential's search, with the other methods as single points on those structures, scaled to their own lattices. They're at 0 K, with one defect in a small periodic cell. Each activation energy counts from the lowest state in its own cell, so a boundary that binds the mover can have a higher one than the crystal and still carry more. H, B, C, N and O were made to travel only as interstitials. This sort missed its lab check, of activation energies in metals. Differences between guests in one metal were off by 0.41 eV, or 148% of their measured size. Differences between metals' self-diffusion were off by 0.50 eV, or 54% of their measured size. Most guests' measurements are of the triple product, which includes segregation, and were compared with the route's top over the guest in the perfect crystal. The median of three of our higher-energy boundaries stood for a polycrystal. Each was taken in its easiest direction, though a real polycrystal needs the harder ones too."], "members": [{"member": "Σ3 (112)[1-10] symmetric tilt boundary", "r²SCAN": -0.8, "PBEsol": -0.73, "RPBE": -0.63}, {"member": "Σ3 (110) twist boundary", "note": "For B as an interstitial, at the boundary: at its highest point along [1-12] the two sides have sheared by 0.5 Å, which one defect couldn't do to a wide boundary, so that barrier may depend on the cell's width.", "r²SCAN": -0.87, "PBEsol": -0.84, "RPBE": -0.79}, {"member": "Σ5 (310)[001] symmetric tilt boundary", "r²SCAN": -2.45, "PBEsol": -2.5, "RPBE": -2.3}, {"member": "Σ13 (431)[-111] symmetric tilt boundary", "r²SCAN": -3.03, "PBEsol": -2.98, "RPBE": -2.75}, {"member": "Σ11 (332)[1-10] symmetric tilt boundary", "r²SCAN": -2.73, "PBEsol": -2.69, "RPBE": -2.49}, {"member": "Σ13 (510)[001] symmetric tilt boundary", "r²SCAN": -2.44, "PBEsol": -2.38, "RPBE": -2.23}, {"member": "Σ7 (321)[-111] symmetric tilt boundary", "r²SCAN": -3.37, "PBEsol": -3.31, "RPBE": -3.07}, {"member": "Σ3 (111)[1-10] symmetric tilt boundary", "r²SCAN": -2.26, "PBEsol": -2.04, "RPBE": -1.98}, {"member": "Σ11 (113)[1-10] symmetric tilt boundary", "r²SCAN": -2.97, "PBEsol": -2.91, "RPBE": -2.68}, {"member": "Σ17 (530)[001] symmetric tilt boundary", "r²SCAN": -1.94, "PBEsol": -1.93, "RPBE": -1.79}, {"member": "Σ9 (114)[1-10] symmetric tilt boundary", "r²SCAN": -2.82, "PBEsol": -2.78, "RPBE": -2.57}, {"member": "Σ19 (116)[1-10] symmetric tilt boundary", "r²SCAN": -3.32, "PBEsol": -3.25, "RPBE": -3.01}, {"member": "Σ5 (210)[001] symmetric tilt boundary", "note": "For B as an interstitial, at the boundary: in this narrow cell it can travel through its periodic image, by a closed row of displaced atoms or by leaving a part of itself behind, which is no lone defect's route. Such forms, and the hops whose proposed paths do so, were set aside. ", "r²SCAN": -2.82, "PBEsol": -2.73, "RPBE": -2.55}, {"member": "Σ9 (221)[1-10] symmetric tilt boundary", "r²SCAN": -2.7, "PBEsol": -2.64, "RPBE": -2.42}, {"member": "Σ5 (001) twist boundary", "r²SCAN": -2.86, "PBEsol": -2.79, "RPBE": -2.61}], "agreement": {"margin": 0.05, "all methods": {"on_each_member's_sign": {"agree": 15, "disagree": 0}, "on_each_pair's_order": {"agree": 98, "disagree": 0, "too_close_to_tell": 7}}, "PBEsol against r²SCAN": {"on_each_member's_sign": {"agree": 15, "disagree": 0}, "on_each_pair's_order": {"agree": 98, "disagree": 0, "too_close_to_tell": 7}, "mean_difference": 0.0587, "mean_absolute_difference_as_percent_of_the_mean_size": 2.6, "mean_absolute_difference_in_changes_between_members_as_percent_of_their_mean_size": 6.5}, "RPBE against r²SCAN": {"on_each_member's_sign": {"agree": 15, "disagree": 0}, "on_each_pair's_order": {"agree": 99, "disagree": 0, "too_close_to_tell": 6}, "mean_difference": 0.234, "mean_absolute_difference_as_percent_of_the_mean_size": 9.4, "mean_absolute_difference_in_changes_between_members_as_percent_of_their_mean_size": 9.2}}}]}